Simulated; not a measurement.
{"property": "hyperfine couplings of a paramagnetic defect, as ESR and ENDOR would see them", "host": "wurtzite ZnO", "formula": "ZnO", "defect": "Mg on a site of Zn next to Na on a site of Zn", "symbol": "Mg_Zn–Na_Zn", "charge": 0, "spin_S": "1/2", "method": "HSE06 in the plane-wave PAW program VASP 6.6.1 (a patched build), in a supercell at a fixed spin. The starting structure and the spin came from an earlier search over sites, shapes and spins, in r²SCAN and HSE06 in our DFT code.", "no_result": "Its calculation didn't finish. So it has no couplings here, which says nothing of the real defect's.", "run_times": ["an HSE06 relaxation and hyperfine couplings in VASP, with no result as it passed its time limit: 60,004 s on 32 vCPUs (Intel Xeon)."]}